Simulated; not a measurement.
{"formula": "FrAuSiS3", "space_group": "C2/m", "property": "lattice thermal conductivity", "of": {"temperature_K": 300}, "method": {"name": "the phonons' Boltzmann equation with three-phonon, four-phonon and isotope scattering, and wave-like tunnelling between branches, on forces from r²SCAN+rVV10", "program": "The DFT code, phono3py 4.13 and FourPhonon 1.3, with our own scripts for the force constants", "known_error": "In our test of r²SCAN near 300 K on 44 crystals that are bonded in three dimensions, it lay typically 13% above single crystals' measured values and 50% above polycrystals', and one in ten was off by a factor of 2."}, "notes": ["The crystal is taken as perfectly ordered, and any mixing of its elements on one kind of site, as in a solid solution, would usually lower the conductivity, and greatly if their masses differ widely.", "The conductivity is a mean over directions, for the perfect lattice as it is at 0 K, whether or not that survives to this temperature.", "The force constants were fitted to the forces in 118 randomly displaced supercells, with Born charges found by perturbation theory with r²SCAN.", "The strongest bonds set the cubic forces' share, which says little of a loosely held atom.", "The carriers' medians are weighted by the heat that each mode carries, and that of the free path needn't be the product of the other two. These medians follow whichever modes still carry the heat, so more scattering can raise them.", "The carriers' speed along a direction is only its part that way, and the figures that name no direction are of the mean.", "Branches are counted from the lowest at each wavevector.", "The phonons' mesh has 810 wavevectors, and a listed mode's share of the heat is that of all its equivalent wavevectors together. The modes nearest Γ also stand for the longer waves that the mesh misses, so their shares, and those of the lowest frequencies, depend on the mesh. The four-phonon rates are sampled at random, so the lifetime and share of a mode that is scattered mostly that way can be far off.", "Tunnelling between branches is in the conductivity, and is left out of the shares of the heat and of the medians.", "An element's sites are numbered in the order in which the structure lists them.", "Fr is taken as one isotope, and the defects that radioactive decay leaves in a real crystal, which lower its conductivity, are left out.", "Wavevectors q are in the reciprocal axes of the conventional cell.", "The vibrations are calculated without spin–orbit coupling, which can shift them with such heavy atoms.", "The remaining notes are on the crystal's structure and ground state.", "Nearly all the compounds of Fr from which the hull is built are copies of like elements' compounds, so a missing competing phase is likelier than usual.", "The gap in r²SCAN+rVV10 is typically 20 to 30% too narrow, by our tests."], "structure": {"cell": {"a": 13.048, "b": 7.252, "c": 7.955, "beta": 114.25}, "sites": [["Fr", "4i", 0.1639, 0, 0.7633], ["Au", "4g", 0, 0.2617, 0], ["Si", "4i", 0.439, 0, 0.6139], ["S", "4i", 0.3816, 0, 0.3156], ["S", "8j", 0.113, 0.2505, 0.3109]], "relaxed_in": "r²SCAN+rVV10", "starting_structure": "a guess, made by putting other elements into another crystal's structure, with its cell estimated from like compounds, by learned potentials and a fit to DFT's volumes"}, "values": {"conductivity_W_per_m_K": 0.73, "conductivity_by_axis_W_per_m_K": {"a": 0.64, "b": 0.68, "c": 1.0}, "principal_conductivities_W_per_m_K": [0.5, 0.68, 1.0], "isotopically_pure_conductivity_W_per_m_K": 0.75, "conductivity_in_100_nm_grains_W_per_m_K": 0.63, "conductivity_by_axis_within_one_100_nm_grain_W_per_m_K": {"a": 0.55, "b": 0.56, "c": 0.89}, "frequency_below_which_heat_is_carried_in_100_nm_grains_cm-1": {"50%": 30, "90%": 276}, "percent_of_heat_by_the_lowest_three_branches_in_100_nm_grains": 50, "lattice_thermal_diffusivity_mm2_per_s": 0.58, "isochoric_heat_capacity_MJ_per_m3_K": 1.27, "heat_carriers": {"median_free_path_nm": 8.4, "median_speed_km_per_s": 1.2, "median_lifetime_ps": 8.3, "percent_of_heat_capacity_that_carries_half_the_heat": 2.4}, "heat_carriers_along_the_best_direction": {"median_speed_km_per_s": 0.93, "median_lifetime_ps": 5.9, "percent_of_heat_capacity_that_carries_half_the_heat": 3.4}, "heat_carriers_along_the_worst_direction": {"median_speed_km_per_s": 0.77, "median_lifetime_ps": 11, "percent_of_heat_capacity_that_carries_half_the_heat": 0.8}, "frequency_below_which_heat_is_carried_cm-1": {"50%": 25, "90%": 272}, "percent_of_heat_by_frequency_cm-1": {"0 to 50": 71, "50 to 100": 8, "100 to 150": 5, "150 to 200": 4, "200 to 250": 0, "250 to 300": 3, "300 to 350": 0, "350 to 400": 0, "400 to 450": 0, "450 to 500": 4, "over 500": 3}, "percent_of_heat_by_branch": {"1": 20, "2": 21, "3": 16, "4": 3, "5": 4, "6": 3, "7 to 36": 33}, "modes_that_carry_the_most_heat": [{"branch": 3, "at": "q = (0, 1/9, 0)", "equivalent_wavevectors": 2, "frequency_cm-1": 13, "speed_km_per_s": 2.4, "lifetime_ps": 50, "percent_of_heat": 2.3}, {"branch": 3, "at": "q = (1/5, 1/9, 0)", "equivalent_wavevectors": 4, "frequency_cm-1": 16, "speed_km_per_s": 2.1, "lifetime_ps": 24, "percent_of_heat": 1.5}, {"branch": 2, "at": "q = (0, 0, 1/9)", "equivalent_wavevectors": 2, "frequency_cm-1": 5, "speed_km_per_s": 1.4, "lifetime_ps": 81, "percent_of_heat": 1.3}, {"branch": 1, "at": "q = (1/5, 1/9, −1/9)", "equivalent_wavevectors": 4, "frequency_cm-1": 8, "speed_km_per_s": 1.5, "lifetime_ps": 41, "percent_of_heat": 1.2}, {"branch": 3, "at": "q = (0, 1/9, 1/9)", "equivalent_wavevectors": 4, "frequency_cm-1": 15, "speed_km_per_s": 2.0, "lifetime_ps": 22, "percent_of_heat": 1.2}, {"branch": 2, "at": "q = (1/5, 0, −1/9)", "equivalent_wavevectors": 2, "frequency_cm-1": 7, "speed_km_per_s": 1.7, "lifetime_ps": 50, "percent_of_heat": 1.2}, {"branch": 3, "at": "q = (1/5, 0, 0)", "equivalent_wavevectors": 2, "frequency_cm-1": 12, "speed_km_per_s": 2.1, "lifetime_ps": 28, "percent_of_heat": 1.1}, {"branch": 3, "at": "q = (0, 0, 1/9)", "equivalent_wavevectors": 2, "frequency_cm-1": 13, "speed_km_per_s": 2.4, "lifetime_ps": 22, "percent_of_heat": 1.0}], "heat_capacity_weighted_anharmonic_linewidth_percent_of_frequency": 2.5, "cubic_forces_at_classical_thermal_displacements_percent_of_harmonic": 19, "four_phonon_percent_of_heat_carrying_phonons_scattering": 16, "tunnelling_percent_of_conductivity": 9}, "ground_state": {"method": "r²SCAN+rVV10", "program": "dft", "energy_above_hull_meV_per_atom": 0, "magnetic_order": "none"}, "notes_on_the_results": {"notes": ["The direction of the lowest principal value lies 8° from the normal to b and c.", "The conductivity would be 20% higher without four-phonon scattering, and unchanged in the relaxation-time approximation.", "Our own correction for the longest sound waves, which phono3py's mesh samples poorly, gives 8% of the conductivity.", "The grains' walls are taken to scatter every phonon. The conductivity in grains includes 0.07 W/(m K) of tunnelling, which was calculated again with the walls' scattering added to the modes' widths. The values by axis within one grain include tunnelling.", "Tunnelling isn't calculated again for the mean values without four-phonon scattering and with one isotope of each element, but is held at 0.07 W/(m K).", "By the fitted force constants, the lowest optical mode at Γ is 31 cm⁻¹, with 59% of its kinetic energy on Fr, 26% on Au and 12% on S; and the lowest mode of the waves that double the cell, at q = (0, 0, 1/2), is 16 cm⁻¹, moving the atoms mostly along a, with 60% of its kinetic energy on Fr and 31% on S (20% on S2 and 10% on S1). Under 40 cm⁻¹ the fit can be off by tens of cm⁻¹, and can hide a weak instability. A mode can be low because its atoms are heavy, so these shares needn't show which atom is held most loosely.", "A separate calculation of its harmonic spectrum, by frozen waves, found no imaginary mode at its own wavevectors."]}, "run_times": {"this_property": ["Drawing of randomly displaced supercells: 2 s on 4 vCPUs (AMD EPYC).", "r²SCAN+rVV10 single point, 122 runs: from 22 s (36 atoms, 6 k-points) to 5.6 min (60 atoms, 6 k-points) on 16 vCPUs, summing to 3.1 h.", "r²SCAN DFPT permittivity and Born charges with their ground state (12 atoms, 48 k-points, 4×4×4 k-mesh for the field's response in a reduced basis, 576-point k-mesh for the sum of the electric susceptibility): 3.6 min on 16 vCPUs (Intel Xeon).", "phono3py and FourPhonon, phonon Boltzmann transport with three-phonon scattering and randomly sampled four-phonon processes, after a fit of force constants to given forces (12 atoms, 810 three-phonon q-points): 7.7 min on 16 vCPUs (AMD EPYC).", "Together these used 53 vCPU-hours."]}}